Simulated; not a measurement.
{"material": "Pbcn CaNb₂O₆(010) on R3c BiAlO₃(11-20)", "family": "junctions of semiconductors and insulators", "design": {"substrate": "BiAlO3", "film": "CaNb2O6", "fit": 1}, "method": "One abrupt interface between two stoichiometric slabs in vacuum, at 0 K, with the film strained to the substrate. Indices are on the axes of each space group's standard setting. Each crystal was relaxed beforehand in r²SCAN+rVV10 in VASP. The learned potential PET-MAD ranked its faces and endings, and with D3 chose the arrangement, and but for magnetic metals and some other magnets set the film's thinning and inner displacements and each slab's far face, which DFT holds as they are. r²SCAN+rVV10 in our DFT code (PAW, 480 eV, dipole correction) relaxed up to 6 Å on each side of the interface, and the same atoms of each slab alone, for up to three pairs of endings. The values are those of the pair with the highest work of separation less the cost of its two cuts, which is the potential's less what the bare slabs gain in DFT. That pair's bare substrate is then looked up in a table, made once beforehand, of the slabs that this library's calculations relaxed for the same cut of that face. The lowest in the same cell and on the same k-mesh is taken, unless one on another mesh, or in a smaller cell that tiles this one, is clearly lower. Any with more paired anions is passed over. The table's slab is run as it stands, in this cell and on this k-mesh, and here it's 0.17 J/m² lower than the search's own. So the work of separation, the substrate's bare levels and the dipole are that slab's. The bare film is the search's own, and may not be its lowest. The field that carries the joined cell's band edges to the interface is still fitted with the search's own slab. Band edges are those of the unstrained bulk crystals in HSE06, plus any spin–orbit shift, lined up by the atoms' potentials in each slab's middle, and followed to the interface along any field there. The spin–orbit shifts of BiAlO₃ are HSE06's own, on that build. They're how far the whole zone's edges move, against the mean potential, when the coupling is turned on. The spin–orbit shifts of CaNb₂O₆ are from r²SCAN in VASP.", "check_against_measurements": {"summary": "The valence offsets were compared with published measurements on 103 pairs, whatever face was measured, and the conduction offsets on 40, many of them derived from measured gaps. They were 0.91 and 0.93 eV off (root mean square). Half of the valence offsets were within 0.38 eV, but 19 missed by over 1 eV, and the worst by 3.9 eV. Sorted afterwards, those with a face that is said to be made neutral by a partly filled plane, or with a warning of a field, did no better than predicting no change, and those with a gap of over 6 eV were about 1.2 eV off. The work and the dipole are unchecked. About a fifth of the library was added after this comparison: most of its magnets, ordered alloys and semimetals, every crystal of over 24 atoms, and those with Pr, Nd or a noble gas.", "properties": {"valence offset": {"bar": "missed, with a mean error in a change of 0.92 eV, against a bar of 0.35 and 1.76 for predicting no change", "least_change_taken_as_resolved": "0.95 eV"}, "conduction offset": {"bar": "missed, with a mean error in a change of 0.70 eV, against a bar of 0.35 and 1.42 for predicting no change", "least_change_taken_as_resolved": "0.95 eV"}}}, "known_limit": "Our DFT code often warns that a k-mesh, which is shifted off Γ, lacks the crystal's symmetry. For 107 bulk crystals with that warning, the HSE06 gaps were within 0.1 eV of VASP's. Its effect on the slabs is untested.", "warnings": ["Only those faces of CaNb₂O₆ that have small cells were tried, so it may have one of lower energy.", "Nothing tests how far the two crystals would react in time, or whether this interface could be grown. Other faces, endings or oxygen contents can give very different values."], "caution": "Some of these results are doubtful; see the notes after them.", "substrate": {"formula": "BiAlO3", "space_group": "R3c", "lattice_lengths_A": [5.351, 5.351, 13.242], "face": "(11-20)", "cells_in_the_ending": 1, "outer_planes_before_relaxing": "O₂, Bi₂Al₂O at 1.4 Å, O at 1.7 Å, O₄ at 2.8 Å (the cut goes through a plane of O₄, and leaves it partly filled, with O₂)", "on_the_relaxed_bare_face": "each element's outermost atom lies at a depth of 0.0 Å for Bi, 0.5 Å for O and 1.5 Å for Al", "hse06_gap_eV": 3.56, "r2scan_rvv10_gap_without_spin_orbit_coupling_eV": 3.33, "spin_orbit_coupling_included": true, "bare_ionisation_energy_eV": null, "bare_electron_affinity_eV": null}, "film": {"formula": "CaNb2O6", "space_group": "Pbcn", "lattice_lengths_A": [14.981, 5.737, 5.206], "face": "(010)", "cells_in_the_ending": 1, "outer_planes_before_relaxing": "O₄, Nb₂O₂ at 0.5 Å, Ca₂ at 1.0 Å, Nb₂O₂ at 1.5 Å", "on_the_relaxed_bare_face": "each element's outermost atom lies at a depth of 0.0 Å for O, 1.4 Å for Nb and 1.6 Å for Ca", "note": "The lattice lengths are the unstrained crystal's, and the bare levels the strained film's.", "hse06_gap_eV": 5.28, "r2scan_rvv10_gap_without_spin_orbit_coupling_eV": 4.18, "spin_orbit_coupling_included": true, "bare_ionisation_energy_eV": 9.29, "bare_electron_affinity_eV": 4.0}, "fit": "1 cell of CaNb₂O₆(010) on 2 of BiAlO₃(11-20), with [001] along [1-10-1], in 81.8 Å² and 266 atoms; the film is strained by +3.6% and +1.3% in the plane and −1.8% along its normal", "values": {"valence_offset_eV": -1.01, "conduction_offset_eV": 0.72, "work_of_separation_J_per_m2": null, "shortest_distance_across_A": 1.88, "interface_dipole_eV": null, "alignment": "straddling (type I), with the lower conduction edge in BiAlO₃ and the higher valence edge in BiAlO₃"}, "standard_errors": {}, "definitions": {"valence_offset_eV": "The film's valence edge less the substrate's.", "conduction_offset_eV": "The film's conduction edge less the substrate's.", "work_of_separation_J_per_m2": "The energy to part the interface into two relaxed slabs, with the film still strained.", "shortest_distance_across_A": "The shortest distance between an atom of the substrate and one of the film.", "interface_dipole_eV": "How far joining raises the film's levels against the substrate's, from where a common vacuum level puts them."}, "search": ["BiAlO₃ ends, before relaxing and in one cell of its face, in O₂, Bi₂Al₂O at 1.4 Å, O at 1.7 Å, O₄ at 2.8 Å (the cut goes through a plane of O₄, and leaves it partly filled, with O₂)", "CaNb₂O₆ ends, before relaxing and in one cell of its face, in O₄, Nb₂O₂ at 0.5 Å, Ca₂ at 1.0 Å, Nb₂O₂ at 1.5 Å"], "other_endings": null, "bonding": "shortest distance across 1.88 Å (O–Al, the film's atom first); contacts within 1.17 times their covalent radii and 0.7 Å of both atoms' shortest: O–Al 4.9 per nm² at 1.88–2.06 Å, Nb–O 4.9 per nm² at 1.97–2.32 Å, Ca–O 3.7 per nm² at 2.35–2.52 Å, O–Bi 3.7 per nm² at 2.43–2.50 Å", "structure": {"cell_A": [[5.388, 0.0, 0.0], [0.146, 15.187, 0.0], [0.0, 0.0, 51.84]], "symbols": "O O O Bi Bi Al Al O O O O O O Bi Bi Al Al O O O O O O Bi Bi Al Al O O O O O O Bi Bi Al Al O O O O O O Bi Bi Al Al O O O O O O Bi Bi Al Al O O O O O O Bi Bi Al Al O O O O O O Bi Bi Al Al O O O O O O Bi Bi Al Al O O O O O O Bi Bi Al Al O O O O O O Bi Bi Al Al O O O O O O Bi Bi Al Al O O O O O O Bi Bi Al Al O O O O O O Bi Bi Al Al O O O O O O O O O Nb Nb Ca Ca Nb Nb O O O O O O O O O O O O Nb Nb Ca Ca Nb Nb O O O O O O O O O O O O Nb Nb Ca Ca Nb Nb O O O O O O O O O O O O Nb Nb Ca Ca Nb Nb O O O O O O O O O O O O Nb Nb Ca Ca Nb Nb O O O O O O O O O O O O Nb Nb Ca Ca Nb Nb O O O O O O O O O O O O Nb Nb Ca Ca Nb Nb O O O O O O", "substrate_atoms": 140, "positions_from_the_learned_potential_A": [[1.52, 5.85, 6.8], [2.09, 2.39, 6.62], [3.32, 0.11, 7.48], [0.17, 0.0, 7.86], [0.89, 3.89, 7.41], [2.9, 6.04, 8.06], [3.02, 1.84, 8.01], [2.83, 4.23, 8.32], [4.53, 1.93, 9.0], [1.7, 6.45, 9.33], [4.52, 6.17, 9.12], [1.82, 1.91, 9.38], [0.56, 4.07, 10.32], [2.76, 3.93, 10.62], [2.68, 0.22, 10.76], [0.26, 2.15, 10.49], [0.34, 5.93, 10.58], [0.4, 0.29, 10.93], [1.91, 5.86, 11.81], [4.4, 2.4, 11.87], [1.73, 2.33, 11.97], [4.62, 5.86, 12.09], [3.15, 0.26, 13.07], [0.06, 0.04, 13.28], [0.1, 3.84, 13.28], [3.06, 5.91, 13.28], [3.02, 2.12, 13.28], [3.19, 4.06, 13.5], [4.58, 2.07, 14.47], [1.71, 6.17, 14.56], [4.41, 6.17, 14.68], [1.89, 2.07, 14.77], [0.5, 4.06, 15.74], [2.79, 3.84, 15.96], [2.76, 0.04, 15.96], [0.33, 2.12, 15.96], [0.37, 5.91, 15.96], [0.46, 0.26, 16.17], [1.92, 5.86, 17.15], [4.37, 2.37, 17.23], [1.68, 2.37, 17.36], [4.62, 5.86, 17.44], [3.15, 0.26, 18.42], [0.06, 0.04, 18.63], [0.1, 3.84, 18.63], [3.06, 5.91, 18.63], [3.02, 2.12, 18.63], [3.19, 4.06, 18.85], [4.56, 2.08, 19.87], [1.67, 6.22, 19.84], [4.39, 6.19, 20.07], [1.86, 2.08, 20.09], [0.49, 4.07, 21.05], [2.84, 3.82, 21.29], [2.75, 0.13, 21.26], [0.34, 2.13, 21.37], [0.41, 5.89, 21.29], [0.51, 0.27, 21.53], [2.03, 5.82, 22.32], [4.46, 2.41, 22.74], [1.74, 2.48, 22.65], [4.74, 5.84, 22.92], [3.02, 0.29, 23.53], [0.74, 0.16, 24.28], [0.16, 3.94, 24.1], [3.03, 5.94, 23.86], [3.03, 2.18, 24.0], [3.25, 4.12, 24.28], [1.46, 6.04, 24.87], [1.71, 1.83, 25.21], [1.59, 13.44, 6.8], [2.16, 9.99, 6.62], [3.39, 7.7, 7.48], [0.24, 7.6, 7.86], [0.96, 11.48, 7.41], [2.97, 13.64, 8.06], [3.09, 9.43, 8.01], [2.9, 11.82, 8.32], [4.6, 9.52, 9.0], [1.77, 14.04, 9.33], [4.59, 13.76, 9.12], [1.9, 9.5, 9.38], [0.63, 11.66, 10.32], [2.84, 11.52, 10.62], [2.75, 7.82, 10.76], [0.33, 9.75, 10.49], [0.41, 13.53, 10.58], [0.47, 7.89, 10.93], [1.99, 13.45, 11.81], [4.47, 9.99, 11.87], [1.8, 9.92, 11.97], [4.69, 13.46, 12.09], [3.23, 7.85, 13.07], [0.14, 7.64, 13.28], [0.17, 11.43, 13.28], [3.13, 13.51, 13.28], [3.1, 9.71, 13.28], [3.26, 11.65, 13.5], [4.65, 9.66, 14.47], [1.78, 13.76, 14.56], [4.48, 13.76, 14.68], [1.96, 9.66, 14.77], [0.57, 11.65, 15.74], [2.87, 11.43, 15.96], [2.83, 7.64, 15.96], [0.4, 9.71, 15.96], [0.44, 13.51, 15.96], [0.53, 7.85, 16.17], [2.0, 13.46, 17.15], [4.44, 9.96, 17.23], [1.75, 9.96, 17.36], [4.69, 13.46, 17.44], [3.23, 7.85, 18.42], [0.14, 7.64, 18.63], [0.17, 11.43, 18.63], [3.13, 13.51, 18.63], [3.1, 9.71, 18.63], [3.26, 11.65, 18.85], [4.61, 9.64, 19.86], [1.77, 13.73, 19.87], [4.49, 13.74, 20.06], [1.9, 9.63, 20.06], [0.58, 11.65, 21.05], [2.82, 11.52, 21.27], [2.85, 7.7, 21.19], [0.41, 9.76, 21.3], [0.42, 13.53, 21.38], [0.51, 7.85, 21.6], [2.02, 13.38, 22.43], [4.55, 9.93, 22.69], [1.78, 9.96, 22.65], [4.74, 13.28, 22.92], [3.21, 7.82, 23.6], [0.1, 7.78, 23.82], [5.48, 11.35, 24.19], [3.18, 13.48, 23.83], [3.05, 9.67, 23.93], [3.26, 11.63, 24.29], [2.23, 13.94, 25.27], [4.4, 9.56, 25.27], [0.32, 2.34, 45.22], [4.57, 13.68, 45.21], [1.45, 6.58, 44.67], [3.46, 9.44, 44.67], [3.2, 4.17, 44.49], [1.71, 11.85, 44.49], [4.75, 3.08, 43.98], [0.15, 12.94, 43.97], [5.14, 8.0, 43.8], [2.38, 0.41, 43.57], [2.16, 5.47, 43.5], [2.74, 10.54, 43.5], [0.51, 4.34, 43.08], [4.39, 11.68, 43.08], [4.14, 1.66, 42.99], [0.76, 14.36, 42.99], [3.7, 6.48, 42.83], [1.19, 9.54, 42.83], [3.91, 9.47, 42.0], [0.98, 6.55, 42.01], [3.39, 14.2, 41.92], [1.51, 1.82, 41.92], [1.77, 11.71, 41.62], [3.12, 4.31, 41.62], [5.4, 10.48, 41.35], [4.88, 5.54, 41.35], [5.07, 0.41, 41.21], [2.45, 8.0, 40.85], [2.77, 13.07, 40.66], [2.12, 2.95, 40.66], [4.52, 11.89, 40.38], [0.38, 4.12, 40.38], [0.62, 9.34, 40.11], [4.28, 6.68, 40.11], [1.26, 14.08, 40.01], [3.63, 1.94, 40.01], [0.96, 1.94, 39.22], [3.94, 14.08, 39.22], [1.6, 6.66, 39.08], [3.3, 9.36, 39.08], [3.06, 4.1, 38.8], [1.83, 11.92, 38.8], [4.81, 2.93, 38.56], [5.47, 13.09, 38.56], [5.15, 8.01, 38.34], [2.38, 0.42, 38.06], [2.14, 5.5, 37.84], [2.76, 10.52, 37.84], [0.37, 4.33, 37.61], [4.53, 11.69, 37.6], [4.25, 1.77, 37.32], [0.65, 14.26, 37.33], [3.68, 6.49, 37.19], [1.22, 9.53, 37.18], [3.92, 9.53, 36.4], [0.98, 6.49, 36.41], [3.34, 14.25, 36.26], [1.56, 1.77, 36.26], [1.83, 11.69, 35.98], [3.06, 4.33, 35.98], [5.45, 10.52, 35.75], [4.83, 5.5, 35.75], [5.07, 0.42, 35.53], [2.45, 8.01, 35.25], [2.77, 13.09, 35.02], [2.12, 2.93, 35.02], [4.52, 11.91, 34.79], [0.37, 4.1, 34.79], [0.61, 9.36, 34.5], [4.29, 6.66, 34.51], [1.24, 14.08, 34.37], [3.65, 1.94, 34.37], [0.96, 1.94, 33.59], [3.94, 14.08, 33.59], [1.6, 6.66, 33.45], [3.3, 9.36, 33.45], [3.06, 4.1, 33.16], [1.83, 11.92, 33.17], [4.81, 2.93, 32.93], [5.47, 13.09, 32.93], [5.15, 8.01, 32.71], [2.38, 0.42, 32.42], [2.14, 5.5, 32.2], [2.76, 10.52, 32.2], [0.37, 4.33, 31.97], [4.53, 11.69, 31.97], [4.25, 1.77, 31.69], [0.65, 14.26, 31.7], [3.68, 6.49, 31.55], [1.22, 9.53, 31.55], [3.94, 9.52, 30.77], [0.98, 6.49, 30.75], [3.36, 14.21, 30.79], [1.61, 1.77, 30.63], [1.87, 11.65, 30.35], [3.06, 4.32, 30.33], [5.47, 10.51, 30.13], [4.83, 5.49, 30.12], [5.07, 0.46, 29.92], [2.45, 8.04, 29.57], [2.84, 13.1, 29.52], [2.13, 2.91, 29.36], [4.61, 11.98, 29.2], [0.37, 4.09, 29.18], [0.62, 9.39, 28.84], [4.27, 6.65, 28.85], [1.34, 14.14, 28.8], [3.62, 1.89, 28.62], [0.91, 1.89, 28.01], [3.97, 14.14, 28.22], [1.65, 6.85, 27.66], [3.34, 9.48, 27.83], [3.18, 4.12, 27.55], [1.89, 12.0, 27.47], [4.88, 2.98, 27.26], [0.14, 13.26, 27.45], [5.05, 8.06, 27.13], [2.58, 0.45, 26.89], [2.33, 5.59, 26.57], [2.99, 10.71, 26.57], [0.57, 4.3, 26.52], [4.66, 11.87, 26.49], [4.3, 2.12, 25.72], [5.42, 14.65, 26.3], [3.85, 6.36, 25.74], [1.83, 9.75, 25.41]], "relaxed_positions_A": [[1.52, 5.85, 6.8], [2.09, 2.39, 6.62], [3.32, 0.11, 7.48], [0.17, 0.0, 7.86], [0.89, 3.89, 7.41], [2.9, 6.04, 8.06], [3.02, 1.84, 8.01], [2.83, 4.23, 8.32], [4.53, 1.93, 9.0], [1.7, 6.45, 9.33], [4.52, 6.17, 9.12], [1.82, 1.91, 9.38], [0.56, 4.07, 10.32], [2.76, 3.93, 10.62], [2.68, 0.22, 10.76], [0.26, 2.15, 10.49], [0.34, 5.93, 10.58], [0.4, 0.29, 10.93], [1.91, 5.86, 11.81], [4.4, 2.4, 11.87], [1.73, 2.33, 11.97], [4.62, 5.86, 12.09], [3.15, 0.26, 13.07], [0.06, 0.04, 13.28], [0.1, 3.84, 13.28], [3.06, 5.91, 13.28], [3.02, 2.12, 13.28], [3.19, 4.06, 13.5], [4.58, 2.07, 14.47], [1.71, 6.17, 14.56], [4.41, 6.17, 14.68], [1.89, 2.07, 14.77], [0.5, 4.06, 15.74], [2.79, 3.84, 15.96], [2.76, 0.04, 15.96], [0.33, 2.12, 15.96], [0.37, 5.91, 15.96], [0.46, 0.26, 16.17], [1.92, 5.86, 17.15], [4.37, 2.37, 17.23], [1.68, 2.37, 17.36], [4.62, 5.86, 17.44], [3.15, 0.26, 18.42], [0.06, 0.04, 18.63], [0.1, 3.84, 18.63], [3.06, 5.91, 18.63], [3.02, 2.12, 18.63], [3.19, 4.06, 18.85], [4.58, 2.06, 19.87], [1.66, 6.21, 19.84], [4.4, 6.18, 20.07], [1.89, 2.05, 20.1], [0.49, 4.04, 21.06], [2.84, 3.79, 21.29], [2.77, 0.04, 21.38], [0.34, 2.11, 21.35], [0.41, 5.87, 21.28], [0.53, 0.26, 21.58], [2.03, 5.79, 22.3], [4.46, 2.3, 22.8], [1.75, 2.46, 22.64], [4.73, 5.84, 22.88], [2.84, 0.25, 23.78], [0.47, 0.28, 24.16], [0.2, 3.9, 24.08], [3.04, 5.93, 23.83], [2.97, 2.19, 24.07], [3.24, 4.1, 24.27], [1.47, 6.04, 24.83], [1.51, 1.94, 25.17], [1.59, 13.44, 6.8], [2.16, 9.99, 6.62], [3.39, 7.7, 7.48], [0.24, 7.6, 7.86], [0.96, 11.48, 7.41], [2.97, 13.64, 8.06], [3.09, 9.43, 8.01], [2.9, 11.82, 8.32], [4.6, 9.52, 9.0], [1.77, 14.04, 9.33], [4.59, 13.76, 9.12], [1.9, 9.5, 9.38], [0.63, 11.66, 10.32], [2.84, 11.52, 10.62], [2.75, 7.82, 10.76], [0.33, 9.75, 10.49], [0.41, 13.53, 10.58], [0.47, 7.89, 10.93], [1.99, 13.45, 11.81], [4.47, 9.99, 11.87], [1.8, 9.92, 11.97], [4.69, 13.46, 12.09], [3.23, 7.85, 13.07], [0.14, 7.64, 13.28], [0.17, 11.43, 13.28], [3.13, 13.51, 13.28], [3.1, 9.71, 13.28], [3.26, 11.65, 13.5], [4.65, 9.66, 14.47], [1.78, 13.76, 14.56], [4.48, 13.76, 14.68], [1.96, 9.66, 14.77], [0.57, 11.65, 15.74], [2.87, 11.43, 15.96], [2.83, 7.64, 15.96], [0.4, 9.71, 15.96], [0.44, 13.51, 15.96], [0.53, 7.85, 16.17], [2.0, 13.46, 17.15], [4.44, 9.96, 17.23], [1.75, 9.96, 17.36], [4.69, 13.46, 17.44], [3.23, 7.85, 18.42], [0.14, 7.64, 18.63], [0.17, 11.43, 18.63], [3.13, 13.51, 18.63], [3.1, 9.71, 18.63], [3.26, 11.65, 18.85], [4.63, 9.64, 19.84], [1.85, 13.73, 19.98], [4.53, 13.78, 20.03], [1.91, 9.62, 20.09], [0.58, 11.66, 21.05], [2.83, 11.61, 21.34], [2.85, 7.71, 21.16], [0.41, 9.78, 21.29], [0.4, 13.52, 21.41], [0.51, 7.87, 21.6], [1.97, 13.38, 22.61], [4.47, 10.01, 22.63], [1.75, 10.02, 22.69], [4.61, 13.34, 22.8], [3.19, 7.81, 23.55], [0.12, 7.71, 23.81], [5.5, 11.33, 24.15], [3.27, 13.57, 24.07], [3.04, 9.62, 23.9], [3.26, 11.74, 24.45], [1.58, 14.02, 25.6], [4.44, 9.55, 25.17], [0.39, 2.34, 45.09], [4.64, 13.68, 45.08], [1.51, 6.59, 44.54], [3.52, 9.44, 44.54], [3.26, 4.18, 44.36], [1.77, 11.86, 44.36], [4.81, 3.09, 43.85], [0.22, 12.94, 43.84], [5.21, 8.01, 43.67], [2.45, 0.42, 43.44], [2.23, 5.48, 43.37], [2.8, 10.55, 43.37], [0.58, 4.34, 42.95], [4.46, 11.68, 42.95], [4.2, 1.67, 42.86], [0.83, 14.37, 42.86], [3.77, 6.48, 42.7], [1.26, 9.55, 42.7], [3.98, 9.47, 41.87], [1.04, 6.56, 41.88], [3.46, 14.2, 41.79], [1.58, 1.82, 41.79], [1.84, 11.72, 41.49], [3.18, 4.31, 41.49], [5.47, 10.48, 41.22], [4.94, 5.55, 41.22], [5.13, 0.42, 41.08], [2.51, 8.01, 40.72], [2.83, 13.08, 40.54], [2.19, 2.95, 40.53], [4.58, 11.9, 40.25], [0.44, 4.13, 40.25], [0.69, 9.34, 39.98], [4.35, 6.69, 39.98], [1.33, 14.08, 39.88], [3.7, 1.95, 39.88], [1.03, 1.95, 39.09], [4.0, 14.08, 39.09], [1.66, 6.67, 38.95], [3.37, 9.36, 38.95], [3.13, 4.1, 38.67], [1.9, 11.92, 38.67], [4.88, 2.93, 38.43], [5.54, 13.1, 38.43], [5.21, 8.02, 38.21], [2.44, 0.42, 37.93], [2.21, 5.51, 37.71], [2.83, 10.52, 37.71], [0.44, 4.33, 37.48], [4.59, 11.7, 37.47], [4.32, 1.77, 37.19], [0.71, 14.26, 37.2], [3.74, 6.5, 37.06], [1.29, 9.53, 37.05], [3.98, 9.53, 36.27], [1.05, 6.5, 36.28], [3.41, 14.26, 36.13], [1.62, 1.77, 36.13], [1.9, 11.7, 35.85], [3.13, 4.34, 35.85], [5.52, 10.52, 35.62], [4.9, 5.51, 35.62], [5.13, 0.42, 35.4], [2.51, 8.02, 35.12], [2.84, 13.1, 34.9], [2.19, 2.93, 34.89], [4.59, 11.92, 34.66], [0.44, 4.11, 34.66], [0.67, 9.37, 34.37], [4.36, 6.67, 34.38], [1.31, 14.08, 34.24], [3.72, 1.95, 34.24], [1.03, 1.95, 33.46], [4.0, 14.08, 33.46], [1.66, 6.67, 33.32], [3.37, 9.36, 33.32], [3.13, 4.1, 33.03], [1.9, 11.92, 33.04], [4.88, 2.93, 32.8], [5.54, 13.1, 32.8], [5.21, 8.02, 32.58], [2.44, 0.42, 32.29], [2.21, 5.51, 32.07], [2.83, 10.52, 32.07], [0.44, 4.33, 31.85], [4.59, 11.7, 31.84], [4.32, 1.77, 31.56], [0.71, 14.26, 31.57], [3.74, 6.5, 31.42], [1.29, 9.53, 31.42], [4.0, 9.53, 30.67], [1.04, 6.48, 30.62], [3.35, 14.27, 30.51], [1.64, 1.78, 30.54], [1.85, 11.76, 30.19], [3.11, 4.32, 30.24], [5.51, 10.58, 30.0], [4.88, 5.49, 30.01], [5.15, 0.38, 29.74], [2.5, 8.08, 29.5], [2.87, 13.11, 29.23], [2.17, 2.92, 29.28], [4.48, 11.9, 29.13], [0.41, 4.06, 29.07], [0.69, 9.43, 28.74], [4.33, 6.62, 28.73], [1.45, 14.21, 28.39], [3.67, 1.89, 28.55], [0.93, 1.86, 27.92], [4.25, 14.2, 28.0], [1.7, 6.81, 27.62], [3.4, 9.39, 27.75], [3.22, 4.1, 27.48], [2.06, 12.02, 27.34], [4.92, 2.95, 27.21], [0.25, 13.34, 26.92], [5.16, 8.09, 27.08], [2.68, 0.45, 26.78], [2.37, 5.57, 26.52], [3.09, 10.68, 26.51], [0.58, 4.3, 26.45], [4.93, 11.65, 26.56], [4.22, 2.04, 25.7], [4.45, 14.05, 25.48], [3.87, 6.34, 25.65], [1.86, 9.74, 25.37]], "largest_force_eV_per_A": 0.016}, "notes_on_the_results": {"warnings": ["BiAlO₃'s bare levels, and so the dipole, are those of its partly filled plane, and may be far from a real surface's. So may the line-up, where the crystals hardly bond.", "In the slab of CaNb₂O₆, the elements' potentials have shifted from the bulk's by amounts that differ by 0.26 eV, and their mean places its edges.", "The joined cell has rearranged, moving an atom of O in BiAlO₃ by 2.5 Å and an atom of O in CaNb₂O₆ by 1.7 Å, and another search could end elsewhere.", "Alone, the slab of BiAlO₃ has rearranged, moving an atom of O by 2.3 Å. Its bare levels are that slab's, and the work is measured against it.", "The method joins the film to the table's slab again only where under 0.5 J/m² of work is left, so this joined cell is the search's own, and may not be the lowest. A lower one would have a higher work, and could have another line-up and dipole.", "The comparison with measurements had each search's own bare slabs and joined cell, so it doesn't test a work that is found this way.", "The comparison with measurements had no search of the whole zone, and took every spin–orbit shift from r²SCAN, so it doesn't test how the edges of BiAlO₃ are found here."], "why_null": "Values of bare_ionisation_energy_eV, bare_electron_affinity_eV, work_of_separation_J_per_m2, interface_dipole_eV and other_endings that aren't known to be sound are left out."}, "run_times": ["structure search with the learned potential PET-MAD and D3 (266 atoms): 1,386 s on 16 vCPUs (AMD EPYC).", "r²SCAN+rVV10 potentials and edges of a bulk crystal in our DFT code, 2 runs (10 to 36 atoms): 5 to 12 s each on 16 vCPUs (AMD EPYC).", "HSE06 band edges of a bulk crystal in our DFT code (10 atoms): 10 s on 16 vCPUs (AMD EPYC).", "HSE06 band edges of a bulk crystal in our DFT code (36 atoms): 21 s on 60 vCPUs (AMD EPYC).", "r²SCAN+rVV10 relaxation of a slab in our DFT code, 8 runs (126 to 266 atoms): 261 to 3,866 s each on 16 vCPUs (Intel Xeon).", "r²SCAN+rVV10 single point of a slab in our DFT code, 7 runs (126 to 266 atoms): 112 to 417 s each on 16 vCPUs (Intel Xeon).", "r²SCAN+rVV10 single point of the table's slab in our DFT code (140 atoms): 91 s on 16 vCPUs (AMD EPYC).", "HSE06 band edges of BiAlO₃, at listed points and over the zone, in our DFT code (10 atoms): 27 s on 16 vCPUs (AMD EPYC).", "HSE06 band edges of BiAlO₃ over the zone, without and with spin–orbit coupling, each started from r²SCAN, in our DFT code (10 atoms): 549 s on 16 vCPUs (Intel Xeon).", "HSE06 band edges of CaNb₂O₆, at listed points and over the zone, in our DFT code (36 atoms): 36 s on 16 vCPUs (AMD EPYC)."]}